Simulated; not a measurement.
{"title": "Diffusion of P through TiAl₃, as an interstitial", "series": ["Light impurities in TiAl₃, between the sites", "P in intermetallic compounds, between the sites"], "method": "Plane-wave PAW DFT in VASP 6.6.1, in a neutral periodic cell of the ideal crystal, of fixed size, with no spin–orbit coupling. The supercells have no spin, though PBEsol tested the guest's main structures for a moment. The learned potentials PET-MAD-S 1.6 and PET-OMat-S 1.0 proposed structures and shaped the optimiser's steps, and give none of the values. r²SCAN relaxed them with quicker settings: a coarse 2×2×2 k-mesh, a smearing of 0.2 eV, a cutoff of 400 eV, and softer PAW datasets, some with fewer semicore shells. Those also gave the guest's force constants, by central differences with the host held still. Its final energies are single points at 500 eV, with the recommended or harder datasets, on a 5×5×4 mesh in the coarse mesh's density (Harris's energy), extrapolated from a smearing of 0.1 eV to none. For those each structure was given any symmetry that it had within 0.1 Å, and stretched to those datasets' lattice, which was relaxed at 800 eV. r²SCAN+rVV10, PBEsol and RPBE gave single points at those structures on the coarse mesh, stretched to each one's own lattice (for r²SCAN+rVV10 only to first order, by the pressure), and take r²SCAN's correction for the mesh and its force constants. Each relaxed its own gases and elements.", "search": "Between them the potentials found 18 forms and tried 91 paths. r²SCAN's runs on those that could matter numbered 16 for single points, 1 for relaxations and 3 for searches for saddles. Each new saddle that converged was followed down to its ends. Twenty random cases were searched again, harder and from another seed but with the same potentials. They gave no path that was over 0.02 eV (1%) lower. The guest may push out a host atom that stays near, but the crystal has no other defect. In a real film, grain boundaries are often much faster than the lattice.", "definitions": "A migration barrier is the highest saddle of the lowest path found on which the guest can travel without end in those directions, over its lowest form. Directions are on the conventional cell's three axes. The diffusivity is a lone interstitial's, from harmonic transition-state theory for each hop found, summed over the crystal's network of them. It counts only the guest's own vibrations, and leaves out the host's, tunnelling, recrossing, expansion, melting and changes of phase. The theory fails where a barrier is under a few kT, and an error of 0.1 eV is 0.75 decades at 400 °C. The activation energy and D₀ are those of the tangent to ln D against 1/kT. The permeability is the interstitials' steady flux times a film's thickness, with 1 bar of each named gas on one side and no guest on the other. It assumes a dilute solution, surfaces in equilibrium with the gases, and that no compound of the guest forms, so under a reactive gas it's only a coefficient, to be scaled down to the guest's real activity. A relaxation volume is the defect's swelling of the crystal at a fixed shape: the rise in the cell's pressure times its volume, over the bulk modulus for an even scaling of the perfect crystal. A free crystal's can differ much where the crystal is anisotropic or its atoms shift under pressure, and a small one even in sign. The strain energy is roughly what the even swelling would release, and hasn't been taken off.", "known_errors": "We found no sound measurement for this sort of guest and host, so these values are unchecked. In tests, a still finer mesh moved barriers by up to 0.04 eV (3%) in eight cases, harder datasets at 600 eV by up to 0.01 eV (1%) in six, and a self-consistent density by as much in five. The fine mesh's own correction can be 0.2 eV (about 10%), so the path that the coarse one chose may not be quite the lowest. The cell's size wasn't tested. Relaxation volumes come from the coarse mesh, and were up to 12% off for five interstitials, and probably about 20% for copper's vacancy, though one doubtful test gave 50%. A hop that seemed to lie well under the highest had only one single point, which can miss its top.", "host": {"name": "TiAl₃", "structure": "TiAl₃ type", "space_group": "I4/mmm (139)", "r²SCAN lattice constants, Å": [3.824, 3.824, 8.559], "r²SCAN bulk modulus, under a uniform stretch with no relaxation, GPa": 115, "supercell": "108 sites, about 11 Å or more from their images", "formation energy, eV per atom": {"r²SCAN": -0.44, "r²SCAN+rVV10": -0.44, "PBEsol": -0.4, "RPBE": -0.39}, "r²SCAN mean Bader charges, e": {"Ti": 0.91, "Al": -0.31}}, "traps": "In r²SCAN, the Al vacancy binds this guest by 4.45 eV. In r²SCAN, the Ti vacancy binds this guest by 2.21 eV. That vacancy isn't a plain one: with the guest a host atom takes another element's site. With vacancies in equilibrium, r²SCAN has at most about 10^-14 of the guests as interstitials at 400 °C. So a measured diffusivity would be that much lower, unless the guest moves faster with vacancies, which wasn't calculated. Such traps lower the effective diffusivity, but not the steady permeation by interstitials.", "values": {"migration barrier in all three dimensions, eV": {"static": {"r²SCAN": 1.49, "r²SCAN+rVV10": 1.52, "PBEsol": 1.29, "RPBE": 1.2}, "with zero-point energies": {"r²SCAN": 1.48, "r²SCAN+rVV10": 1.51, "PBEsol": 1.28, "RPBE": 1.18}}, "agreement": "r²SCAN, r²SCAN+rVV10, PBEsol and RPBE put the lowest static barrier from 1.17 to 1.52 eV, a spread of 23% of r²SCAN's value.", "diffusivity in the fastest direction": {"direction, in r²SCAN at 400 °C": "along [0 0 1]", "log₁₀ D, with D in m²/s": {"100 °C": {"r²SCAN": -25.3, "r²SCAN+rVV10": -25.7, "PBEsol": -22.9, "RPBE": -21.6}, "400 °C": {"r²SCAN": -16.4, "r²SCAN+rVV10": -16.6, "PBEsol": -15.2, "RPBE": -14.4}, "800 °C": {"r²SCAN": -12.4, "r²SCAN+rVV10": -12.5, "PBEsol": -11.6, "RPBE": -11.1}}, "activation energy at 400 °C, eV": {"r²SCAN": 1.46, "r²SCAN+rVV10": 1.49, "PBEsol": 1.28, "RPBE": 1.19}, "log₁₀ D₀ at 400 °C, with D₀ in m²/s": {"r²SCAN": -5.5, "r²SCAN+rVV10": -5.5, "PBEsol": -5.5, "RPBE": -5.5}}, "diffusivity in the slowest direction": {"direction, in r²SCAN at 400 °C": "within the (0 0 1) plane", "log₁₀ D, with D in m²/s": {"100 °C": {"r²SCAN": -26.1, "r²SCAN+rVV10": -26.4, "PBEsol": -23.6, "RPBE": -22.1}, "400 °C": {"r²SCAN": -16.9, "r²SCAN+rVV10": -17.1, "PBEsol": -15.7, "RPBE": -14.9}, "800 °C": {"r²SCAN": -12.7, "r²SCAN+rVV10": -12.8, "PBEsol": -12.0, "RPBE": -11.5}}, "activation energy at 400 °C, eV": {"r²SCAN": 1.52, "r²SCAN+rVV10": 1.55, "PBEsol": 1.33, "RPBE": 1.21}, "log₁₀ D₀ at 400 °C, with D₀ in m²/s": {"r²SCAN": -5.6, "r²SCAN+rVV10": -5.6, "PBEsol": -5.8, "RPBE": -5.8}}, "log₁₀ of the permeability in the fastest direction, in atoms m⁻¹ s⁻¹": {"under P₂": {"100 °C": {"r²SCAN": -8.2, "r²SCAN+rVV10": -6.2, "PBEsol": -2.6, "RPBE": -9.4}, "400 °C": {"r²SCAN": 3.7, "r²SCAN+rVV10": 4.8, "PBEsol": 6.7, "RPBE": 2.9}, "800 °C": {"r²SCAN": 9.2, "r²SCAN+rVV10": 9.9, "PBEsol": 11.1, "RPBE": 8.7}}, "under PH₃ and H₂": {"100 °C": {"r²SCAN": -14.5, "r²SCAN+rVV10": -12.5, "PBEsol": -10.2, "RPBE": -13.6}, "400 °C": {"r²SCAN": 2.6, "r²SCAN+rVV10": 3.7, "PBEsol": 4.9, "RPBE": 3.0}, "800 °C": {"r²SCAN": 10.6, "r²SCAN+rVV10": 11.3, "PBEsol": 12.1, "RPBE": 10.9}}}}, "the lowest form, in r²SCAN": {"form": "The guest lies 1.2 Å from the nearest site, which is one of Al. Site with no atom of its own within 0.7 Å: Al (1.2 Å from the guest). An atom of Al (2.3 Å from the guest) lies off the sites, or shares one.", "guest's nearest atoms' distances, Å": {"Al": [2.27, 2.37, 2.37, 2.37, 2.37], "Ti": [2.81, 2.81, 2.81, 2.81]}, "guest's Bader charge, e": -3.01, "guest's Bader volume, Å³": 25.2, "quanta of the guest's vibrations, meV": [37, 37, 44], "relaxation volume, Å³": 13.3, "strain energy of the fixed cell, eV": 0.04, "atoms around the guest (x y z from it, Å)": "Al 0.00 0.00 -2.27; Al -2.13 0.00 1.05; Al 2.13 0.00 1.05; Al 0.00 2.13 1.05; Al 0.00 -2.13 1.05; Ti 1.80 -1.80 -1.18; Ti -1.80 -1.80 -1.18; Ti 1.80 1.80 -1.18; Ti -1.80 1.80 -1.18; Ti 0.00 0.00 3.02"}, "the highest saddle for travel in all three dimensions, in r²SCAN": {"on a hop in which": "the guest moves 2.12 Å and an atom of Al moves 1.87 Å", "form": "The guest lies 1.23 Å from the nearest site, which is one of Al. Site with no atom of its own within 0.7 Å: Al (1.2 Å from the guest). An atom of Al (2.2 Å from the guest) lies off the sites, or shares one.", "guest's nearest atoms' distances, Å": {"Al": [2.15, 2.38, 2.38, 2.67, 2.67], "Ti": [2.17, 2.47]}, "guest's Bader charge, e": -2.49, "guest's Bader volume, Å³": 23.1, "quanta of the guest's vibrations across the path, meV": [35, 62], "relaxation volume, Å³": 23.3, "strain energy of the fixed cell, eV": 0.12, "atoms around the guest (x y z from it, Å)": "Al -1.14 0.00 1.83; Ti 1.83 0.00 -1.17; Al -0.35 2.01 -1.22; Al -0.35 -2.01 -1.22; Ti -2.29 0.00 -0.91; Al 1.50 1.89 1.15; Al 1.50 -1.89 1.15; Al -0.36 0.00 -3.21; Al -2.39 2.09 1.18; Al -2.39 -2.09 1.18"}, "path": {"about": "These hops can be repeated without end, with any steps between forms that differ by under 0.35 Å, which are taken to have no barrier and aren't listed. Energies here are r²SCAN's with the quicker settings, which can be 0.1 eV or more off, over form A, which is the lowest. A form with no energy wasn't fully relaxed in DFT, and its shape may be a learned potential's.", "forms": {"A": {"energy, eV": 0.0, "form": "The guest lies 1.2 Å from the nearest site, which is one of Al. Site with no atom of its own within 0.7 Å: Al (1.2 Å from the guest). An atom of Al (2.3 Å from the guest) lies off the sites, or shares one.", "guest's nearest atoms' distances, Å": {"Al": [2.27, 2.37, 2.37, 2.37, 2.37], "Ti": [2.81, 2.81, 2.81, 2.81]}}, "B": {"energy, eV": null, "form": "The guest is on a site of Al, 0.37 Å from its centre. Site with no atom of its own within 0.7 Å: Al (3.2 Å from the guest). An atom of Al (2.3 Å from the guest) lies off the sites, or shares one. An atom of Al (3.9 Å from the guest) lies off the sites, or shares one.", "guest's nearest atoms' distances, Å": {"Al": [2.31, 2.5, 2.5, 2.77, 2.95, 2.96], "Ti": [2.52, 2.83, 2.84, 2.99]}}, "C": {"energy, eV": null, "form": "The guest lies 1.9 Å from the nearest site, which is one of Ti.", "guest's nearest atoms' distances, Å": {"Ti": [2.2, 2.2], "Al": [2.25, 2.25, 2.36, 2.36]}}}, "hops": [{"from": "A", "to": "B", "top, eV": null, "note": "No saddle was shown to join these forms. The path is a learned potential's or a straight one, which DFT checked only by single points."}, {"from": "B", "to": "C", "in which": "the guest moves 2.12 Å and an atom of Al moves 1.87 Å", "top, eV": 1.47}, {"from": "C", "to": "B", "in which": "the guest moves 2.12 Å and an atom of Al moves 1.87 Å", "top, eV": 1.47}, {"from": "B", "to": "A", "top, eV": null, "note": "No saddle was shown to join these forms. The path is a learned potential's or a straight one, which DFT checked only by single points."}]}, "run_times": ["a perfect crystal, relaxed in r²SCAN in VASP, 4 runs (1 to 4 atoms): 50 to 917 s each on 32 vCPUs (AMD EPYC, Intel Xeon).", "a perfect crystal, relaxed in PBEsol in VASP, 3 runs (1 to 4 atoms): 27 to 326 s each on 32 vCPUs (AMD EPYC).", "a perfect crystal, relaxed in RPBE in VASP, 3 runs (1 to 4 atoms): 27 to 406 s each on 32 vCPUs (AMD EPYC).", "a perfect crystal, relaxed in r²SCAN+rVV10 in VASP, 3 runs (1 to 4 atoms): 52 to 873 s each on 32 vCPUs (AMD EPYC).", "a reference gas, relaxed in r²SCAN in VASP, with its vibrations, 3 runs (2 to 4 atoms): 186 to 377 s each on 16 vCPUs (AMD EPYC).", "a reference gas, relaxed in PBEsol in VASP, with its vibrations, 3 runs (2 to 4 atoms): 65 to 195 s each on 16 vCPUs (AMD EPYC, Intel Xeon).", "a reference gas, relaxed in RPBE in VASP, with its vibrations, 3 runs (2 to 4 atoms): 90 to 153 s each on 16 vCPUs (AMD EPYC).", "a reference gas, relaxed in r²SCAN+rVV10 in VASP, with its vibrations, 3 runs (2 to 4 atoms): 446 to 859 s each on 16 vCPUs (AMD EPYC).", "single points in r²SCAN and r²SCAN+rVV10 in VASP, with Bader charges by critic2, and r²SCAN's levels on the fine mesh, 5 runs (108 to 109 atoms): 2,995 to 4,564 s each on 32 vCPUs (AMD EPYC, Intel Xeon).", "a PBEsol single point in VASP, on the coarse mesh, 5 runs (108 to 109 atoms): 321 to 445 s each on 16 vCPUs (AMD EPYC, Intel Xeon).", "a RPBE single point in VASP, on the coarse mesh, 5 runs (108 to 109 atoms): 553 to 1,000 s each on 16 vCPUs (AMD EPYC, Intel Xeon).", "a search for forms and paths with the learned potential PET-MAD-S 1.6, which only proposes structures (109 atoms): 758 s on 8 vCPUs (AMD EPYC).", "a search for forms and paths with the learned potential PET-OMat-S 1.0, which only proposes structures (109 atoms): 499 s on 8 vCPUs (AMD EPYC).", "the choice of the next runs, with any further paths from the learned potential PET-MAD-S 1.6, 4 runs: 2 to 3 s each on 4 vCPUs (AMD EPYC, Intel Xeon).", "a r²SCAN single point in VASP, to screen a proposed structure, 16 runs (109 atoms): 371 to 2,027 s each on 16 vCPUs (AMD EPYC, Intel Xeon).", "a r²SCAN relaxation in VASP, with the guest's force constants (109 atoms): 1,225 s on 32 vCPUs (AMD EPYC).", "a r²SCAN search for a saddle in VASP, with the guest's force constants and a descent to its ends, 3 runs (109 atoms): 3,418 to 4,133 s each on 32 vCPUs (AMD EPYC, Intel Xeon).", "PBEsol single points in VASP, with and without spin, 2 runs (109 atoms): 976 to 1,117 s each on 16 vCPUs (AMD EPYC)."]}